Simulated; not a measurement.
{"material": "Fm-3m CaF₂(110) on Pnnm CaBr₂(110)", "family": "junctions of semiconductors and insulators", "design": {"substrate": "CaBr2", "film": "CaF2", "fit": 1}, "method": "One abrupt interface between two stoichiometric slabs in vacuum, at 0 K, with the film strained to the substrate. Indices are on the axes of each space group's standard setting. Each crystal was relaxed beforehand in r²SCAN+rVV10 in VASP. The learned potential PET-MAD ranked its faces and endings, and with D3 chose the arrangement, and but for magnetic metals and some other magnets set the film's thinning and inner displacements and each slab's far face, which DFT holds as they are. r²SCAN+rVV10 in our DFT code (PAW, 480 eV, dipole correction) relaxed up to 6 Å on each side of the interface, and the same atoms of each slab alone, for up to three pairs of endings. The values are those of the pair with the highest work of separation less the cost of its two cuts, which is the potential's less what the bare slabs gain in DFT. Band edges are those of the unstrained bulk crystals in HSE06, plus any spin–orbit shift from r²SCAN in VASP, lined up by the atoms' potentials in each slab's middle, and followed to the interface along any field there.", "check_against_measurements": {"summary": "The valence offsets were compared with published measurements on 103 pairs, whatever face was measured, and the conduction offsets on 40, many of them derived from measured gaps. They were 0.91 and 0.93 eV off (root mean square). Half of the valence offsets were within 0.38 eV, but 19 missed by over 1 eV, and the worst by 3.9 eV. Sorted afterwards, those with a face that is said to be made neutral by a partly filled plane, or with a warning of a field, did no better than predicting no change, and those with a gap of over 6 eV were about 1.2 eV off. The work and the dipole are unchecked. About a fifth of the library was added after this comparison: most of its magnets, ordered alloys and semimetals, every crystal of over 24 atoms, and those with Pr, Nd or a noble gas.", "properties": {"valence offset": {"bar": "missed, with a mean error in a change of 0.92 eV, against a bar of 0.35 and 1.76 for predicting no change", "least_change_taken_as_resolved": "0.95 eV"}, "conduction offset": {"bar": "missed, with a mean error in a change of 0.70 eV, against a bar of 0.35 and 1.42 for predicting no change", "least_change_taken_as_resolved": "0.95 eV"}}}, "known_limit": "Our DFT code often warns that a k-mesh, which is shifted off Γ, lacks the crystal's symmetry. For 107 bulk crystals with that warning, the HSE06 gaps were within 0.1 eV of VASP's. Its effect on the slabs is untested.", "warnings": ["Nothing tests how far the two crystals would react in time, or whether this interface could be grown. Other faces, endings or oxygen contents can give very different values."], "caution": "Some of these results are doubtful; see the notes after them.", "substrate": {"formula": "CaBr2", "space_group": "Pnnm", "lattice_lengths_A": [6.596, 6.896, 4.333], "face": "(110)", "cells_in_the_ending": 1, "outer_planes_before_relaxing": "Br, Ca₂Br at 1.8 Å, Br at 2.1 Å", "on_the_relaxed_bare_face": "each element's outermost atom lies at a depth of 0.0 Å for Br and 1.7 Å for Ca", "hse06_gap_eV": 5.89, "r2scan_rvv10_gap_without_spin_orbit_coupling_eV": 5.06, "spin_orbit_coupling_included": true, "bare_ionisation_energy_eV": 8.13, "bare_electron_affinity_eV": 2.25}, "film": {"formula": "CaF2", "space_group": "Fm-3m", "lattice_lengths_A": [5.427, 5.427, 5.427], "face": "(110)", "cells_in_the_ending": 1, "outer_planes_before_relaxing": "CaF₂, CaF₂ at 1.9 Å", "on_the_relaxed_bare_face": "each element's outermost atom lies at a depth of 0.0 Å for F and 0.2 Å for Ca", "note": "The lattice lengths are the unstrained crystal's, and the bare levels the strained film's.", "hse06_gap_eV": 9.49, "r2scan_rvv10_gap_without_spin_orbit_coupling_eV": 7.94, "spin_orbit_coupling_included": false, "bare_ionisation_energy_eV": 8.75, "bare_electron_affinity_eV": -0.74}, "fit": "6 cells of CaF₂(110) on 3 of CaBr₂(110), with [1-1-1] along [1-10], in 124.0 Å² and 252 atoms; the film is strained by +1.5% and −2.2% in the plane and +0.3% along its normal", "values": {"valence_offset_eV": -0.86, "conduction_offset_eV": 2.75, "work_of_separation_J_per_m2": 0.16, "shortest_distance_across_A": 2.98, "interface_dipole_eV": -0.24, "alignment": "straddling (type I), with the lower conduction edge in CaBr₂ and the higher valence edge in CaBr₂"}, "standard_errors": {}, "definitions": {"valence_offset_eV": "The film's valence edge less the substrate's.", "conduction_offset_eV": "The film's conduction edge less the substrate's.", "work_of_separation_J_per_m2": "The energy to part the interface into two relaxed slabs, with the film still strained.", "shortest_distance_across_A": "The shortest distance between an atom of the substrate and one of the film.", "interface_dipole_eV": "How far joining raises the film's levels against the substrate's, from where a common vacuum level puts them."}, "search": ["the learned potential PET-MAD, with D3's dispersion, relaxed 32 placings, and has a work of separation of 0.20 J/m² for this one", "CaBr₂ ends, before relaxing and in one cell of its face, in Br, Ca₂Br at 1.8 Å, Br at 2.1 Å", "CaF₂ ends, before relaxing and in one cell of its face, in CaF₂, CaF₂ at 1.9 Å"], "other_endings": [], "bonding": "shortest distance across 2.98 Å (Ca–Br, the film's atom first); contacts within 1.17 times their covalent radii and 0.7 Å of both atoms' shortest: Ca–Br 2.4 per nm² at 2.98–3.18 Å", "structure": {"cell_A": [[0.0, 9.543, 0.0], [-12.999, 0.0, 0.0], [0.0, 0.0, 51.2]], "symbols": "Br Br Ca Ca Br Br Br Br Ca Ca Br Br Br Br Ca Ca Br Br Br Br Ca Ca Br Br Br Br Ca Ca Br Br Br Br Ca Ca Br Br Br Br Ca Ca Br Br Br Br Ca Ca Br Br Br Br Ca Ca Br Br Br Br Ca Ca Br Br Br Br Ca Ca Br Br Br Br Ca Ca Br Br Ca F F Ca F F Ca F F Ca F F Ca F F Ca F F Ca F F Ca F F Ca F F Ca F F Ca F F Ca F F Ca F F Ca F F Ca F F Ca F F Ca F F Ca F F Ca F F Ca F F Ca F F Ca F F Ca F F Ca F F Ca F F Ca F F Ca F F Ca F F Ca F F Ca F F Ca F F Ca F F Ca F F Ca F F Ca F F Ca F F Ca F F Ca F F Ca F F Ca F F Ca F F Ca F F Ca F F Ca F F Ca F F Ca F F Ca F F Ca F F Ca F F Ca F F Ca F F Ca F F Ca F F Ca F F Ca F F Ca F F Ca F F Ca F F Ca F F Ca F F", "substrate_atoms": 72, "positions_from_the_learned_potential_A": [[-8.67, 9.34, 6.78], [-6.5, 5.94, 8.01], [-8.66, 4.18, 8.75], [-6.5, 8.95, 8.52], [-6.5, 2.34, 9.08], [-8.67, 8.63, 10.52], [-8.67, 4.7, 11.51], [-6.5, 1.47, 13.13], [-8.67, 9.12, 13.37], [-6.5, 4.35, 13.37], [-6.5, 7.22, 13.62], [-8.67, 4.19, 15.28], [-8.67, 9.49, 16.24], [-6.5, 6.45, 17.9], [-8.67, 4.56, 18.14], [-6.5, 9.33, 18.14], [-6.5, 2.67, 18.38], [-8.63, 8.96, 20.04], [-8.64, 5.14, 20.96], [-6.53, 1.71, 22.76], [-8.63, 9.26, 22.9], [-6.43, 4.72, 22.9], [-6.35, 7.63, 23.69], [-8.71, 4.53, 24.51], [-4.33, 9.34, 6.78], [-2.17, 5.94, 8.01], [-4.33, 4.18, 8.75], [-2.17, 8.95, 8.52], [-2.16, 2.34, 9.08], [-4.33, 8.63, 10.52], [-4.33, 4.7, 11.51], [-2.17, 1.47, 13.13], [-4.33, 9.12, 13.37], [-2.17, 4.35, 13.37], [-2.17, 7.22, 13.62], [-4.33, 4.19, 15.28], [-4.33, 9.49, 16.24], [-2.17, 6.45, 17.9], [-4.33, 4.56, 18.14], [-2.17, 9.33, 18.14], [-2.17, 2.67, 18.38], [-4.37, 8.94, 20.0], [-4.32, 5.15, 20.96], [-2.41, 1.85, 22.08], [-4.29, 9.43, 22.78], [-2.15, 4.71, 22.86], [-2.02, 7.79, 23.41], [-4.25, 4.31, 24.62], [-0.0, 9.34, 6.78], [-10.83, 5.94, 8.01], [-13.0, 4.18, 8.75], [-10.83, 8.95, 8.52], [-10.83, 2.34, 9.08], [-0.0, 8.63, 10.52], [-0.0, 4.7, 11.51], [-10.83, 1.47, 13.13], [0.0, 9.12, 13.37], [-10.83, 4.35, 13.37], [-10.83, 7.22, 13.62], [0.0, 4.19, 15.28], [0.0, 9.49, 16.24], [-10.83, 6.45, 17.9], [0.0, 4.56, 18.14], [-10.83, 9.33, 18.14], [-10.83, 2.67, 18.38], [-12.99, 9.14, 20.08], [-0.0, 5.17, 20.97], [-10.5, 1.77, 22.25], [-0.01, 0.44, 22.89], [-10.86, 4.65, 22.81], [-11.05, 7.8, 23.57], [-13.0, 3.3, 24.3], [-4.01, 2.24, 44.24], [-1.88, 1.39, 44.41], [-3.98, 9.46, 44.42], [-5.1, 8.6, 42.55], [-5.09, 1.43, 42.45], [-2.93, 3.05, 42.45], [-4.01, 2.24, 40.53], [-1.83, 1.44, 40.56], [-4.02, 9.41, 40.56], [-5.1, 8.61, 38.62], [-5.09, 1.44, 38.62], [-2.94, 3.05, 38.62], [-4.01, 2.24, 36.7], [-1.84, 1.44, 36.7], [-4.02, 9.41, 36.7], [-5.1, 8.61, 34.77], [-5.09, 1.44, 34.77], [-2.94, 3.05, 34.77], [-4.01, 2.24, 32.85], [-1.84, 1.44, 32.85], [-4.02, 9.41, 32.85], [-5.09, 8.61, 30.95], [-5.07, 1.43, 30.93], [-2.93, 3.03, 30.9], [-3.99, 2.22, 28.92], [-1.8, 1.39, 28.99], [-4.02, 9.41, 29.01], [-5.14, 8.59, 27.24], [-5.12, 1.36, 26.99], [-2.86, 3.05, 27.13], [-10.51, 2.24, 44.24], [-8.38, 1.39, 44.41], [-10.47, 9.46, 44.42], [-11.6, 8.6, 42.55], [-11.59, 1.43, 42.45], [-9.43, 3.05, 42.45], [-10.51, 2.24, 40.53], [-8.33, 1.44, 40.56], [-10.52, 9.41, 40.56], [-11.6, 8.61, 38.62], [-11.59, 1.44, 38.62], [-9.44, 3.05, 38.62], [-10.51, 2.24, 36.7], [-8.34, 1.44, 36.7], [-10.52, 9.41, 36.7], [-11.6, 8.61, 34.77], [-11.59, 1.44, 34.77], [-9.44, 3.05, 34.77], [-10.51, 2.24, 32.85], [-8.34, 1.44, 32.85], [-10.52, 9.41, 32.85], [-11.61, 8.6, 30.93], [-11.58, 1.43, 30.91], [-9.44, 3.04, 30.91], [-10.51, 2.22, 28.93], [-8.33, 1.41, 29.03], [-10.53, 9.39, 29.0], [-11.58, 8.57, 27.18], [-11.6, 1.36, 27.02], [-9.38, 3.07, 27.15], [-6.18, 5.42, 44.24], [-4.05, 4.57, 44.41], [-6.14, 3.09, 44.42], [-7.26, 2.24, 42.55], [-7.26, 4.61, 42.45], [-5.1, 6.23, 42.45], [-6.18, 5.42, 40.53], [-4.0, 4.62, 40.56], [-6.19, 3.05, 40.56], [-7.26, 2.24, 38.62], [-7.25, 4.62, 38.62], [-5.11, 6.23, 38.62], [-6.18, 5.42, 36.7], [-4.0, 4.62, 36.7], [-6.19, 3.05, 36.7], [-7.26, 2.24, 34.77], [-7.25, 4.62, 34.77], [-5.11, 6.23, 34.77], [-6.18, 5.42, 32.85], [-4.0, 4.62, 32.85], [-6.19, 3.05, 32.85], [-7.26, 2.23, 30.95], [-7.25, 4.61, 30.92], [-5.11, 6.23, 30.93], [-6.18, 5.42, 28.98], [-4.02, 4.61, 29.04], [-6.15, 3.0, 29.05], [-7.24, 2.25, 27.25], [-7.26, 4.55, 27.18], [-5.11, 6.3, 27.14], [-12.68, 5.42, 44.24], [-10.55, 4.57, 44.41], [-12.64, 3.09, 44.42], [-0.76, 2.24, 42.55], [-0.76, 4.61, 42.45], [-11.6, 6.23, 42.45], [-12.68, 5.42, 40.53], [-10.5, 4.62, 40.56], [-12.69, 3.05, 40.56], [-0.76, 2.24, 38.62], [-0.75, 4.62, 38.62], [-11.61, 6.23, 38.62], [-12.68, 5.42, 36.7], [-10.5, 4.62, 36.7], [-12.69, 3.05, 36.7], [-0.76, 2.24, 34.77], [-0.75, 4.62, 34.77], [-11.61, 6.23, 34.77], [-12.68, 5.42, 32.85], [-10.5, 4.62, 32.85], [-12.69, 3.05, 32.85], [-0.76, 2.23, 30.93], [-0.75, 4.62, 30.9], [-11.63, 6.24, 30.91], [-12.7, 5.43, 28.9], [-10.52, 4.62, 29.04], [-12.67, 3.05, 29.0], [-0.73, 2.26, 27.2], [-0.84, 4.63, 27.08], [-11.54, 6.24, 27.02], [-8.35, 8.6, 44.24], [-6.21, 7.75, 44.41], [-8.31, 6.27, 44.42], [-9.43, 5.42, 42.55], [-9.43, 7.8, 42.45], [-7.27, 9.41, 42.45], [-8.35, 8.6, 40.53], [-6.17, 7.8, 40.56], [-8.36, 6.23, 40.56], [-9.43, 5.42, 38.62], [-9.42, 7.8, 38.62], [-7.27, 9.41, 38.62], [-8.35, 8.61, 36.7], [-6.17, 7.8, 36.7], [-8.36, 6.23, 36.7], [-9.43, 5.42, 34.77], [-9.42, 7.8, 34.77], [-7.27, 9.41, 34.77], [-8.35, 8.61, 32.85], [-6.17, 7.8, 32.85], [-8.36, 6.23, 32.85], [-9.44, 5.43, 30.95], [-9.43, 7.81, 30.92], [-7.28, 9.41, 30.93], [-8.36, 8.61, 28.92], [-6.2, 7.83, 29.05], [-8.35, 6.25, 29.05], [-9.41, 5.41, 27.26], [-9.44, 7.76, 27.03], [-7.26, 9.47, 27.0], [-1.85, 8.6, 44.24], [-12.71, 7.75, 44.41], [-1.81, 6.27, 44.42], [-2.93, 5.42, 42.55], [-2.93, 7.8, 42.45], [-0.77, 9.41, 42.45], [-1.85, 8.6, 40.53], [-12.66, 7.8, 40.56], [-1.86, 6.23, 40.56], [-2.93, 5.42, 38.62], [-2.92, 7.8, 38.62], [-0.77, 9.41, 38.62], [-1.85, 8.61, 36.7], [-12.67, 7.8, 36.7], [-1.86, 6.23, 36.7], [-2.93, 5.42, 34.77], [-2.92, 7.8, 34.77], [-0.77, 9.41, 34.77], [-1.85, 8.61, 32.85], [-12.67, 7.8, 32.85], [-1.86, 6.23, 32.85], [-2.92, 5.43, 30.94], [-2.91, 7.81, 30.91], [-0.78, 9.4, 30.91], [-1.85, 8.6, 28.87], [-12.69, 7.81, 28.97], [-1.88, 6.26, 29.01], [-2.99, 5.42, 27.23], [-3.0, 7.78, 27.0], [-0.72, 9.45, 26.9]], "relaxed_positions_A": [[-8.67, 9.34, 6.78], [-6.5, 5.94, 8.01], [-8.66, 4.18, 8.75], [-6.5, 8.95, 8.52], [-6.5, 2.34, 9.08], [-8.67, 8.63, 10.52], [-8.67, 4.7, 11.51], [-6.5, 1.47, 13.13], [-8.67, 9.12, 13.37], [-6.5, 4.35, 13.37], [-6.5, 7.22, 13.62], [-8.67, 4.19, 15.28], [-8.67, 9.49, 16.24], [-6.5, 6.45, 17.9], [-8.67, 4.56, 18.14], [-6.5, 9.33, 18.14], [-6.5, 2.67, 18.38], [-8.63, 8.96, 20.05], [-8.65, 5.14, 20.95], [-6.53, 1.72, 22.78], [-8.65, 9.28, 22.91], [-6.44, 4.73, 22.88], [-6.38, 7.63, 23.65], [-8.72, 4.54, 24.49], [-4.33, 9.34, 6.78], [-2.17, 5.94, 8.01], [-4.33, 4.18, 8.75], [-2.17, 8.95, 8.52], [-2.16, 2.34, 9.08], [-4.33, 8.63, 10.52], [-4.33, 4.7, 11.51], [-2.17, 1.47, 13.13], [-4.33, 9.12, 13.37], [-2.17, 4.35, 13.37], [-2.17, 7.22, 13.62], [-4.33, 4.19, 15.28], [-4.33, 9.49, 16.24], [-2.17, 6.45, 17.9], [-4.33, 4.56, 18.14], [-2.17, 9.33, 18.14], [-2.17, 2.67, 18.38], [-4.37, 8.94, 20.0], [-4.32, 5.14, 20.95], [-2.41, 1.86, 22.1], [-4.3, 9.43, 22.78], [-2.15, 4.72, 22.86], [-2.02, 7.78, 23.39], [-4.26, 4.35, 24.61], [-0.0, 9.34, 6.78], [-10.83, 5.94, 8.01], [-13.0, 4.18, 8.75], [-10.83, 8.95, 8.52], [-10.83, 2.34, 9.08], [-0.0, 8.63, 10.52], [-0.0, 4.7, 11.51], [-10.83, 1.47, 13.13], [0.0, 9.12, 13.37], [-10.83, 4.35, 13.37], [-10.83, 7.22, 13.62], [0.0, 4.19, 15.28], [0.0, 9.49, 16.24], [-10.83, 6.45, 17.9], [0.0, 4.56, 18.14], [-10.83, 9.33, 18.14], [-10.83, 2.67, 18.38], [-12.99, 9.14, 20.07], [-0.01, 5.18, 20.96], [-10.52, 1.78, 22.23], [-0.01, 0.44, 22.89], [-10.88, 4.66, 22.8], [-11.05, 7.8, 23.58], [-13.01, 3.33, 24.3], [-4.01, 2.23, 44.22], [-1.88, 1.38, 44.4], [-3.97, 9.45, 44.4], [-5.1, 8.6, 42.54], [-5.09, 1.43, 42.44], [-2.93, 3.04, 42.43], [-4.01, 2.24, 40.51], [-1.83, 1.43, 40.55], [-4.02, 9.4, 40.55], [-5.1, 8.6, 38.61], [-5.08, 1.43, 38.61], [-2.94, 3.04, 38.61], [-4.01, 2.24, 36.68], [-1.83, 1.43, 36.68], [-4.02, 9.41, 36.68], [-5.1, 8.6, 34.76], [-5.08, 1.43, 34.76], [-2.94, 3.04, 34.76], [-4.01, 2.24, 32.83], [-1.83, 1.43, 32.83], [-4.02, 9.41, 32.83], [-5.09, 8.61, 30.95], [-5.07, 1.42, 30.92], [-2.93, 3.03, 30.9], [-3.99, 2.22, 28.93], [-1.8, 1.39, 29.0], [-4.02, 9.41, 29.01], [-5.13, 8.59, 27.25], [-5.11, 1.37, 27.01], [-2.86, 3.06, 27.14], [-10.51, 2.23, 44.22], [-8.38, 1.38, 44.4], [-10.47, 9.45, 44.4], [-11.6, 8.6, 42.54], [-11.59, 1.43, 42.44], [-9.43, 3.04, 42.43], [-10.51, 2.24, 40.51], [-8.33, 1.43, 40.55], [-10.52, 9.4, 40.55], [-11.6, 8.6, 38.61], [-11.58, 1.43, 38.61], [-9.44, 3.04, 38.61], [-10.51, 2.24, 36.68], [-8.33, 1.43, 36.68], [-10.52, 9.41, 36.68], [-11.6, 8.6, 34.76], [-11.58, 1.43, 34.76], [-9.44, 3.04, 34.76], [-10.51, 2.24, 32.83], [-8.33, 1.43, 32.83], [-10.52, 9.41, 32.83], [-11.6, 8.6, 30.93], [-11.58, 1.43, 30.91], [-9.44, 3.04, 30.91], [-10.51, 2.23, 28.94], [-8.33, 1.41, 29.03], [-10.53, 9.4, 29.0], [-11.58, 8.58, 27.19], [-11.6, 1.36, 27.03], [-9.38, 3.06, 27.16], [-6.18, 5.41, 44.22], [-4.05, 4.56, 44.4], [-6.14, 3.09, 44.4], [-7.26, 2.23, 42.54], [-7.26, 4.61, 42.44], [-5.1, 6.22, 42.43], [-6.18, 5.42, 40.51], [-4.0, 4.61, 40.55], [-6.19, 3.04, 40.55], [-7.26, 2.24, 38.61], [-7.25, 4.61, 38.61], [-5.11, 6.22, 38.61], [-6.18, 5.42, 36.68], [-4.0, 4.61, 36.68], [-6.19, 3.04, 36.68], [-7.26, 2.24, 34.76], [-7.25, 4.61, 34.76], [-5.11, 6.22, 34.76], [-6.18, 5.42, 32.83], [-4.0, 4.61, 32.83], [-6.19, 3.04, 32.83], [-7.26, 2.23, 30.95], [-7.26, 4.61, 30.92], [-5.1, 6.23, 30.92], [-6.18, 5.42, 28.98], [-4.02, 4.61, 29.04], [-6.15, 3.01, 29.05], [-7.24, 2.25, 27.25], [-7.26, 4.55, 27.19], [-5.1, 6.31, 27.16], [-12.68, 5.41, 44.22], [-10.55, 4.56, 44.4], [-12.64, 3.09, 44.4], [-0.76, 2.23, 42.54], [-0.76, 4.61, 42.44], [-11.6, 6.22, 42.43], [-12.68, 5.42, 40.51], [-10.5, 4.61, 40.55], [-12.69, 3.04, 40.55], [-0.76, 2.24, 38.61], [-0.75, 4.61, 38.61], [-11.61, 6.22, 38.61], [-12.68, 5.42, 36.68], [-10.5, 4.61, 36.68], [-12.69, 3.04, 36.68], [-0.76, 2.24, 34.76], [-0.75, 4.61, 34.76], [-11.61, 6.22, 34.76], [-12.68, 5.42, 32.83], [-10.5, 4.61, 32.83], [-12.69, 3.04, 32.83], [-0.76, 2.23, 30.93], [-0.75, 4.61, 30.9], [-11.62, 6.24, 30.9], [-12.69, 5.43, 28.92], [-10.52, 4.62, 29.04], [-12.67, 3.05, 29.0], [-0.73, 2.27, 27.21], [-0.84, 4.63, 27.1], [-11.55, 6.25, 27.05], [-8.34, 8.59, 44.22], [-6.21, 7.74, 44.4], [-8.31, 6.27, 44.4], [-9.43, 5.41, 42.54], [-9.43, 7.79, 42.44], [-7.26, 9.4, 42.43], [-8.35, 8.6, 40.51], [-6.16, 7.79, 40.55], [-8.36, 6.22, 40.55], [-9.43, 5.42, 38.61], [-9.42, 7.8, 38.61], [-7.27, 9.41, 38.61], [-8.35, 8.6, 36.68], [-6.17, 7.8, 36.68], [-8.36, 6.22, 36.68], [-9.43, 5.42, 34.76], [-9.42, 7.8, 34.76], [-7.27, 9.41, 34.76], [-8.35, 8.6, 32.83], [-6.17, 7.8, 32.83], [-8.36, 6.22, 32.83], [-9.44, 5.42, 30.94], [-9.43, 7.8, 30.91], [-7.28, 9.41, 30.92], [-8.36, 8.61, 28.93], [-6.21, 7.83, 29.05], [-8.35, 6.25, 29.05], [-9.41, 5.42, 27.26], [-9.44, 7.76, 27.04], [-7.26, 9.47, 26.99], [-1.85, 8.59, 44.22], [-12.71, 7.74, 44.4], [-1.81, 6.27, 44.4], [-2.93, 5.41, 42.54], [-2.93, 7.79, 42.44], [-0.76, 9.4, 42.43], [-1.85, 8.6, 40.51], [-12.66, 7.79, 40.55], [-1.86, 6.22, 40.55], [-2.93, 5.42, 38.61], [-2.92, 7.8, 38.61], [-0.77, 9.41, 38.61], [-1.85, 8.6, 36.68], [-12.67, 7.8, 36.68], [-1.86, 6.22, 36.68], [-2.93, 5.42, 34.76], [-2.92, 7.8, 34.76], [-0.77, 9.41, 34.76], [-1.85, 8.6, 32.83], [-12.67, 7.8, 32.83], [-1.86, 6.22, 32.83], [-2.92, 5.43, 30.94], [-2.92, 7.8, 30.9], [-0.77, 9.4, 30.9], [-1.85, 8.6, 28.88], [-12.69, 7.81, 28.98], [-1.87, 6.26, 29.02], [-2.98, 5.42, 27.23], [-2.99, 7.78, 27.02], [-0.72, 9.46, 26.91]], "largest_force_eV_per_A": 0.017}, "notes_on_the_results": {"warnings": ["The joined cell has rearranged, moving an atom of Br in CaBr₂ by 1.4 Å, and another search could end elsewhere."]}, "run_times": ["structure search with the learned potential PET-MAD and D3 (252 atoms): 402 s on 16 vCPUs (Intel Xeon).", "r²SCAN+rVV10 potentials and edges of a bulk crystal in our DFT code, 2 runs (3 to 6 atoms): 4 to 9 s each on 16 vCPUs (AMD EPYC, Intel Xeon).", "HSE06 band edges of a bulk crystal in our DFT code, 2 runs (3 to 6 atoms): 5 to 7 s each on 16 vCPUs (AMD EPYC, Intel Xeon).", "r²SCAN+rVV10 relaxation of a slab in our DFT code, 3 runs (72 to 252 atoms): 31 to 497 s each on 16 vCPUs (AMD EPYC).", "r²SCAN+rVV10 single point of a slab in our DFT code, 3 runs (72 to 252 atoms): 55 to 311 s each on 16 vCPUs (AMD EPYC, Intel Xeon)."]}